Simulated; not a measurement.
{"series": "Ga as a solute at steps", "what_changes": "the surface and its step", "about": "These values are gathered from the members' own records, and the series may have further members that aren't given here. A pair of members is compared in the methods that have both. The methods disagree on it if two put it in opposite orders, each by more than any stated margin, and it's otherwise too close to tell if one is within that margin. Signs are counted likewise. A percentage is null where the mean size is within the margin. Agreement between methods doesn't show that they're right.", "quantities": [{"quantity": "the binding to the step, in eV", "methods_and_checks": [{"for": ["the A step (close-packed, with a square microfacet) on Cu(111)", "the B step (close-packed, with a triangular microfacet) on Cu(111)", "the step along [011] on Cu(100)"], "about": "Single points in VASP on PBEsol's structures, each stretched to the method's own bulk lattice, at 0 K and with no reconstruction. The k-mesh is about 1.4 times as dense each way as our usual one. The method missed our check of whether guests gather at steps: r²SCAN+rVV10 matched 27 of 29 observations on our usual k-mesh, but so does always guessing steps. The cell's size is the largest numerical error that we found. In PBEsol tests of guests on Cu, Mo and Ru, terraces about 1.5 times as wide moved the binding by 0.01 to 0.12 eV, which is 5 to 40% of those over 0.1 eV."}, {"for": ["the step along [1-11] on Mo(110)"], "about": "Single points in VASP on PBEsol's structures, each stretched to the method's own bulk lattice, at 0 K and with no reconstruction. The method missed our check of whether guests gather at steps: r²SCAN+rVV10 matched 27 of 29 observations on our usual k-mesh, but so does always guessing steps. The cell's size is the largest numerical error that we found. In PBEsol tests of guests on Cu, Mo and Ru, terraces about 1.5 times as wide moved the binding by 0.01 to 0.12 eV, which is 5 to 40% of those over 0.1 eV."}], "members": [{"member": "the A step (close-packed, with a square microfacet) on Cu(111)", "r²SCAN+rVV10": 0.01, "PBEsol": 0.02, "RPBE": 0.0}, {"member": "the B step (close-packed, with a triangular microfacet) on Cu(111)", "note": "The binding is unusually sensitive to the k-mesh.", "r²SCAN+rVV10": 0.02, "PBEsol": 0.03, "RPBE": 0.0}, {"member": "the step along [011] on Cu(100)", "r²SCAN+rVV10": 0.1, "PBEsol": 0.1, "RPBE": 0.08}, {"member": "the step along [1-11] on Mo(110)", "r²SCAN+rVV10": 0.23, "PBEsol": 0.21, "RPBE": 0.18}], "agreement": {"margin": 0.05, "all methods": {"on_each_member's_sign": {"agree": 2, "disagree": 0, "too_close_to_tell": 2}, "on_each_pair's_order": {"agree": 5, "disagree": 0, "too_close_to_tell": 1}}, "PBEsol against r²SCAN+rVV10": {"on_each_member's_sign": {"agree": 2, "disagree": 0, "too_close_to_tell": 2}, "on_each_pair's_order": {"agree": 5, "disagree": 0, "too_close_to_tell": 1}, "mean_difference": 0.0, "mean_absolute_difference_as_percent_of_the_mean_size": 11.1, "mean_absolute_difference_in_changes_between_members_as_percent_of_their_mean_size": 13.5}, "RPBE against r²SCAN+rVV10": {"on_each_member's_sign": {"agree": 2, "disagree": 0, "too_close_to_tell": 2}, "on_each_pair's_order": {"agree": 5, "disagree": 0, "too_close_to_tell": 1}, "mean_difference": -0.025, "mean_absolute_difference_as_percent_of_the_mean_size": 27.8, "mean_absolute_difference_in_changes_between_members_as_percent_of_their_mean_size": 16.2}}}, {"quantity": "the energy in the edge, relative to that in the terrace, in eV", "methods_and_checks": [{"for": ["the A step (close-packed, with a square microfacet) on Cu(111)", "the B step (close-packed, with a triangular microfacet) on Cu(111)", "the step along [011] on Cu(100)"], "about": "Single points in VASP on PBEsol's structures, each stretched to the method's own bulk lattice, at 0 K and with no reconstruction. The k-mesh is about 1.4 times as dense each way as our usual one. The method missed our check of whether guests gather at steps: r²SCAN+rVV10 matched 27 of 29 observations on our usual k-mesh, but so does always guessing steps. The cell's size is the largest numerical error that we found. In PBEsol tests of guests on Cu, Mo and Ru, terraces about 1.5 times as wide moved the binding by 0.01 to 0.12 eV, which is 5 to 40% of those over 0.1 eV."}, {"for": ["the step along [1-11] on Mo(110)"], "about": "Single points in VASP on PBEsol's structures, each stretched to the method's own bulk lattice, at 0 K and with no reconstruction. The method missed our check of whether guests gather at steps: r²SCAN+rVV10 matched 27 of 29 observations on our usual k-mesh, but so does always guessing steps. The cell's size is the largest numerical error that we found. In PBEsol tests of guests on Cu, Mo and Ru, terraces about 1.5 times as wide moved the binding by 0.01 to 0.12 eV, which is 5 to 40% of those over 0.1 eV."}], "members": [{"member": "the A step (close-packed, with a square microfacet) on Cu(111)", "r²SCAN+rVV10": -0.01, "PBEsol": -0.02, "RPBE": 0.0}, {"member": "the B step (close-packed, with a triangular microfacet) on Cu(111)", "note": "The binding is unusually sensitive to the k-mesh.", "r²SCAN+rVV10": -0.02, "PBEsol": -0.03, "RPBE": 0.0}, {"member": "the step along [011] on Cu(100)", "r²SCAN+rVV10": -0.1, "PBEsol": -0.1, "RPBE": -0.08}, {"member": "the step along [1-11] on Mo(110)", "r²SCAN+rVV10": -0.23, "PBEsol": -0.21, "RPBE": -0.18}], "agreement": {"margin": 0.05, "all methods": {"on_each_member's_sign": {"agree": 2, "disagree": 0, "too_close_to_tell": 2}, "on_each_pair's_order": {"agree": 5, "disagree": 0, "too_close_to_tell": 1}}, "PBEsol against r²SCAN+rVV10": {"on_each_member's_sign": {"agree": 2, "disagree": 0, "too_close_to_tell": 2}, "on_each_pair's_order": {"agree": 5, "disagree": 0, "too_close_to_tell": 1}, "mean_difference": 0.0, "mean_absolute_difference_as_percent_of_the_mean_size": 11.1, "mean_absolute_difference_in_changes_between_members_as_percent_of_their_mean_size": 13.5}, "RPBE against r²SCAN+rVV10": {"on_each_member's_sign": {"agree": 2, "disagree": 0, "too_close_to_tell": 2}, "on_each_pair's_order": {"agree": 5, "disagree": 0, "too_close_to_tell": 1}, "mean_difference": 0.025, "mean_absolute_difference_as_percent_of_the_mean_size": 27.8, "mean_absolute_difference_in_changes_between_members_as_percent_of_their_mean_size": 16.2}}}, {"quantity": "the energy in the foot, relative to that in the terrace, in eV", "methods_and_checks": [{"for": ["the A step (close-packed, with a square microfacet) on Cu(111)", "the B step (close-packed, with a triangular microfacet) on Cu(111)", "the step along [011] on Cu(100)"], "about": "Single points in VASP on PBEsol's structures, each stretched to the method's own bulk lattice, at 0 K and with no reconstruction. The k-mesh is about 1.4 times as dense each way as our usual one. The method missed our check of whether guests gather at steps: r²SCAN+rVV10 matched 27 of 29 observations on our usual k-mesh, but so does always guessing steps. The cell's size is the largest numerical error that we found. In PBEsol tests of guests on Cu, Mo and Ru, terraces about 1.5 times as wide moved the binding by 0.01 to 0.12 eV, which is 5 to 40% of those over 0.1 eV."}, {"for": ["the step along [1-11] on Mo(110)"], "about": "Single points in VASP on PBEsol's structures, each stretched to the method's own bulk lattice, at 0 K and with no reconstruction. The method missed our check of whether guests gather at steps: r²SCAN+rVV10 matched 27 of 29 observations on our usual k-mesh, but so does always guessing steps. The cell's size is the largest numerical error that we found. In PBEsol tests of guests on Cu, Mo and Ru, terraces about 1.5 times as wide moved the binding by 0.01 to 0.12 eV, which is 5 to 40% of those over 0.1 eV."}], "members": [{"member": "the A step (close-packed, with a square microfacet) on Cu(111)", "r²SCAN+rVV10": 0.18, "PBEsol": 0.15, "RPBE": 0.14}, {"member": "the B step (close-packed, with a triangular microfacet) on Cu(111)", "note": "The binding is unusually sensitive to the k-mesh.", "r²SCAN+rVV10": 0.33, "PBEsol": 0.3, "RPBE": 0.26}, {"member": "the step along [011] on Cu(100)", "r²SCAN+rVV10": 0.1, "PBEsol": 0.09, "RPBE": 0.06}, {"member": "the step along [1-11] on Mo(110)", "r²SCAN+rVV10": 0.87, "PBEsol": 0.84, "RPBE": 0.82}], "agreement": {"margin": 0.05, "all methods": {"on_each_member's_sign": {"agree": 4, "disagree": 0}, "on_each_pair's_order": {"agree": 6, "disagree": 0}}, "PBEsol against r²SCAN+rVV10": {"on_each_member's_sign": {"agree": 4, "disagree": 0}, "on_each_pair's_order": {"agree": 6, "disagree": 0}, "mean_difference": -0.025, "mean_absolute_difference_as_percent_of_the_mean_size": 6.8, "mean_absolute_difference_in_changes_between_members_as_percent_of_their_mean_size": 2.4}, "RPBE against r²SCAN+rVV10": {"on_each_member's_sign": {"agree": 4, "disagree": 0}, "on_each_pair's_order": {"agree": 6, "disagree": 0}, "mean_difference": -0.05, "mean_absolute_difference_as_percent_of_the_mean_size": 13.5, "mean_absolute_difference_in_changes_between_members_as_percent_of_their_mean_size": 4.1}}}, {"quantity": "the energy added against the step, relative to that in the terrace, in eV", "methods_and_checks": [{"for": ["the A step (close-packed, with a square microfacet) on Cu(111)", "the B step (close-packed, with a triangular microfacet) on Cu(111)", "the step along [011] on Cu(100)"], "about": "Single points in VASP on PBEsol's structures, each stretched to the method's own bulk lattice, at 0 K and with no reconstruction. The k-mesh is about 1.4 times as dense each way as our usual one. The method missed our check of whether guests gather at steps: r²SCAN+rVV10 matched 27 of 29 observations on our usual k-mesh, but so does always guessing steps. The cell's size is the largest numerical error that we found. In PBEsol tests of guests on Cu, Mo and Ru, terraces about 1.5 times as wide moved the binding by 0.01 to 0.12 eV, which is 5 to 40% of those over 0.1 eV."}, {"for": ["the step along [1-11] on Mo(110)"], "about": "Single points in VASP on PBEsol's structures, each stretched to the method's own bulk lattice, at 0 K and with no reconstruction. The method missed our check of whether guests gather at steps: r²SCAN+rVV10 matched 27 of 29 observations on our usual k-mesh, but so does always guessing steps. The cell's size is the largest numerical error that we found. In PBEsol tests of guests on Cu, Mo and Ru, terraces about 1.5 times as wide moved the binding by 0.01 to 0.12 eV, which is 5 to 40% of those over 0.1 eV."}], "members": [{"member": "the A step (close-packed, with a square microfacet) on Cu(111)", "r²SCAN+rVV10": 0.25, "PBEsol": 0.24, "RPBE": 0.2}, {"member": "the B step (close-packed, with a triangular microfacet) on Cu(111)", "note": "The binding is unusually sensitive to the k-mesh.", "r²SCAN+rVV10": 0.3, "PBEsol": 0.28, "RPBE": 0.26}, {"member": "the step along [011] on Cu(100)", "r²SCAN+rVV10": 0.14, "PBEsol": 0.14, "RPBE": 0.09}, {"member": "the step along [1-11] on Mo(110)", "r²SCAN+rVV10": 0.03, "PBEsol": 0.02, "RPBE": 0.01}], "agreement": {"margin": 0.05, "all methods": {"on_each_member's_sign": {"agree": 3, "disagree": 0, "too_close_to_tell": 1}, "on_each_pair's_order": {"agree": 5, "disagree": 0, "too_close_to_tell": 1}}, "PBEsol against r²SCAN+rVV10": {"on_each_member's_sign": {"agree": 3, "disagree": 0, "too_close_to_tell": 1}, "on_each_pair's_order": {"agree": 5, "disagree": 0, "too_close_to_tell": 1}, "mean_difference": -0.01, "mean_absolute_difference_as_percent_of_the_mean_size": 5.6, "mean_absolute_difference_in_changes_between_members_as_percent_of_their_mean_size": 6.5}, "RPBE against r²SCAN+rVV10": {"on_each_member's_sign": {"agree": 3, "disagree": 0, "too_close_to_tell": 1}, "on_each_pair's_order": {"agree": 5, "disagree": 0, "too_close_to_tell": 1}, "mean_difference": -0.04, "mean_absolute_difference_as_percent_of_the_mean_size": 22.2, "mean_absolute_difference_in_changes_between_members_as_percent_of_their_mean_size": 10.9}}}, {"quantity": "the energy added on the terrace, relative to that in the terrace, in eV", "methods_and_checks": [{"for": ["the A step (close-packed, with a square microfacet) on Cu(111)", "the B step (close-packed, with a triangular microfacet) on Cu(111)", "the step along [011] on Cu(100)"], "about": "Single points in VASP on PBEsol's structures, each stretched to the method's own bulk lattice, at 0 K and with no reconstruction. The k-mesh is about 1.4 times as dense each way as our usual one. The method missed our check of whether guests gather at steps: r²SCAN+rVV10 matched 27 of 29 observations on our usual k-mesh, but so does always guessing steps. The cell's size is the largest numerical error that we found. In PBEsol tests of guests on Cu, Mo and Ru, terraces about 1.5 times as wide moved the binding by 0.01 to 0.12 eV, which is 5 to 40% of those over 0.1 eV."}, {"for": ["the step along [1-11] on Mo(110)"], "about": "Single points in VASP on PBEsol's structures, each stretched to the method's own bulk lattice, at 0 K and with no reconstruction. The method missed our check of whether guests gather at steps: r²SCAN+rVV10 matched 27 of 29 observations on our usual k-mesh, but so does always guessing steps. The cell's size is the largest numerical error that we found. In PBEsol tests of guests on Cu, Mo and Ru, terraces about 1.5 times as wide moved the binding by 0.01 to 0.12 eV, which is 5 to 40% of those over 0.1 eV."}], "members": [{"member": "the A step (close-packed, with a square microfacet) on Cu(111)", "r²SCAN+rVV10": 0.95, "PBEsol": 0.94, "RPBE": 0.69}, {"member": "the B step (close-packed, with a triangular microfacet) on Cu(111)", "note": "The binding is unusually sensitive to the k-mesh.", "r²SCAN+rVV10": 0.93, "PBEsol": 0.92, "RPBE": 0.7}, {"member": "the step along [011] on Cu(100)", "r²SCAN+rVV10": 0.54, "PBEsol": 0.54, "RPBE": 0.39}, {"member": "the step along [1-11] on Mo(110)", "r²SCAN+rVV10": 0.86, "PBEsol": 0.81, "RPBE": 0.68}], "agreement": {"margin": 0.05, "all methods": {"on_each_member's_sign": {"agree": 4, "disagree": 0}, "on_each_pair's_order": {"agree": 3, "disagree": 0, "too_close_to_tell": 3}}, "PBEsol against r²SCAN+rVV10": {"on_each_member's_sign": {"agree": 4, "disagree": 0}, "on_each_pair's_order": {"agree": 5, "disagree": 0, "too_close_to_tell": 1}, "mean_difference": -0.0175, "mean_absolute_difference_as_percent_of_the_mean_size": 2.1, "mean_absolute_difference_in_changes_between_members_as_percent_of_their_mean_size": 11.5}, "RPBE against r²SCAN+rVV10": {"on_each_member's_sign": {"agree": 4, "disagree": 0}, "on_each_pair's_order": {"agree": 3, "disagree": 0, "too_close_to_tell": 3}, "mean_difference": -0.205, "mean_absolute_difference_as_percent_of_the_mean_size": 25.0, "mean_absolute_difference_in_changes_between_members_as_percent_of_their_mean_size": 29.2}}}]}